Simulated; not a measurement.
{"material": "Fm-3m Mg₂Ge(111) on P2₁/c NdS₂(011)", "family": "junctions of semiconductors and insulators", "design": {"substrate": "NdS2", "film": "Mg2Ge", "fit": 1}, "method": "One abrupt interface between two stoichiometric slabs in vacuum, at 0 K, with the film strained to the substrate. Indices are on the axes of each space group's standard setting. Each crystal was relaxed beforehand in r²SCAN+rVV10 in VASP. The learned potential PET-MAD ranked its faces and endings, and with D3 chose the arrangement, and but for magnetic metals and some other magnets set the film's thinning and inner displacements and each slab's far face, which DFT holds as they are. r²SCAN+rVV10 in our DFT code (PAW, 480 eV, dipole correction) relaxed up to 6 Å on each side of the interface, and the same atoms of each slab alone, for up to three pairs of endings. The values are those of the pair with the highest work of separation less the cost of its two cuts, which is the potential's less what the bare slabs gain in DFT. Band edges are those of the unstrained bulk crystals in HSE06, plus any spin–orbit shift from r²SCAN in VASP, lined up by the atoms' potentials in each slab's middle, and followed to the interface along any field there.", "check_against_measurements": {"summary": "The valence offsets were compared with published measurements on 103 pairs, whatever face was measured, and the conduction offsets on 40, many of them derived from measured gaps. They were 0.91 and 0.93 eV off (root mean square). Half of the valence offsets were within 0.38 eV, but 19 missed by over 1 eV, and the worst by 3.9 eV. Sorted afterwards, those with a face that is said to be made neutral by a partly filled plane, or with a warning of a field, did no better than predicting no change, and those with a gap of over 6 eV were about 1.2 eV off. The work and the dipole are unchecked. About a fifth of the library was added after this comparison: most of its magnets, ordered alloys and semimetals, every crystal of over 24 atoms, and those with Pr, Nd or a noble gas.", "properties": {"valence offset": {"bar": "missed, with a mean error in a change of 0.92 eV, against a bar of 0.35 and 1.76 for predicting no change", "least_change_taken_as_resolved": "0.95 eV"}, "conduction offset": {"bar": "missed, with a mean error in a change of 0.70 eV, against a bar of 0.35 and 1.42 for predicting no change", "least_change_taken_as_resolved": "0.95 eV"}}}, "known_limit": "Our DFT code often warns that a k-mesh, which is shifted off Γ, lacks the crystal's symmetry. For 107 bulk crystals with that warning, the HSE06 gaps were within 0.1 eV of VASP's. Its effect on the slabs is untested.", "warnings": ["The 4f electrons of Nd are held in the core, as for a trivalent atom, by pslibrary's PAW files with an added f projector that was set by agreement with VASP.", "In real NdS₂, 4f levels can lie inside this gap, which may then be narrower, and neither code has them.", "Nothing tests how far the two crystals would react in time, or whether this interface could be grown. Other faces, endings or oxygen contents can give very different values."], "caution": "Some of these results are doubtful; see the notes after them.", "substrate": {"formula": "NdS2", "space_group": "P2_1/c", "lattice_lengths_A": [8.099, 4.035, 8.038], "face": "(011)", "cells_in_the_ending": 1, "outer_planes_before_relaxing": "NdS, S at 0.6 Å, NdS at 1.0 Å, S at 1.3 Å", "on_the_relaxed_bare_face": "each element's outermost atom lies at a depth of 0.0 Å for S and 0.2 Å for Nd", "hse06_gap_eV": 1.02, "r2scan_rvv10_gap_without_spin_orbit_coupling_eV": 0.57, "spin_orbit_coupling_included": true, "bare_ionisation_energy_eV": 4.63, "bare_electron_affinity_eV": 3.61}, "film": {"formula": "Mg2Ge", "space_group": "Fm-3m", "lattice_lengths_A": [6.343, 6.343, 6.343], "face": "(111)", "cells_in_the_ending": 1, "outer_planes_before_relaxing": "Mg, Ge at 0.9 Å, Mg at 1.8 Å", "on_the_relaxed_bare_face": "each element's outermost atom lies at a depth of 0.0 Å for Mg and 0.6 Å for Ge", "note": "The lattice lengths are the unstrained crystal's, and the bare levels the strained film's.", "hse06_gap_eV": 0.42, "r2scan_rvv10_gap_without_spin_orbit_coupling_eV": 0.39, "spin_orbit_coupling_included": true, "bare_ionisation_energy_eV": 3.53, "bare_electron_affinity_eV": 3.11}, "fit": "4 cells of Mg₂Ge(111) on 1 of NdS₂(011), with [1-21] along [100], in 72.8 Å² and 168 atoms; the film is strained by +4.3% and +0.3% in the plane and −0.9% along its normal", "values": {"valence_offset_eV": 1.13, "conduction_offset_eV": 0.54, "work_of_separation_J_per_m2": 1.02, "shortest_distance_across_A": 2.49, "interface_dipole_eV": 0.04, "alignment": "a broken gap (type III), with the lower conduction edge in NdS₂ and the higher valence edge in Mg₂Ge"}, "standard_errors": {"valence_offset_eV": 0.2, "conduction_offset_eV": 0.2, "interface_dipole_eV": 0.2}, "definitions": {"valence_offset_eV": "The film's valence edge less the substrate's.", "conduction_offset_eV": "The film's conduction edge less the substrate's.", "work_of_separation_J_per_m2": "The energy to part the interface into two relaxed slabs, with the film still strained.", "shortest_distance_across_A": "The shortest distance between an atom of the substrate and one of the film.", "interface_dipole_eV": "How far joining raises the film's levels against the substrate's, from where a common vacuum level puts them.", "standard_errors": "Rough allowances for tied endings, a field in a slab, charge in r²SCAN's bands or a semimetal's gap on the k-mesh. They aren't statistical, and leave out the method's own error."}, "search": ["the learned potential PET-MAD, with D3's dispersion, relaxed 32 placings, and has a work of separation of 1.13 J/m² for this one", "NdS₂ ends, before relaxing and in one cell of its face, in NdS, S at 0.6 Å, NdS at 1.0 Å, S at 1.3 Å", "Mg₂Ge ends, before relaxing and in one cell of its face, in Mg, Ge at 0.9 Å, Mg at 1.8 Å", "the potential has no spin, and was given La in place of Nd"], "other_endings": [], "bonding": "shortest distance across 2.49 Å (Mg–S, the film's atom first); contacts within 1.17 times their covalent radii and 0.7 Å of both atoms' shortest: Mg–S 6.9 per nm² at 2.49–2.64 Å, Ge–Nd 2.7 per nm² at 2.89–3.17 Å, Mg–Nd 1.4 per nm² at 3.46 Å", "structure": {"cell_A": [[8.099, 0.0, 0.0], [0.003, 8.994, 0.0], [0.0, 0.0, 64.0]], "symbols": "Nd S S Nd S S S S Nd S S Nd Nd S S Nd S S S S Nd S S Nd Nd S S Nd S S S S Nd S S Nd Nd S S Nd S S S S Nd S S Nd Nd S S Nd S S S S Nd S S Nd Nd S S Nd S S S S Nd S S Nd Nd S S Nd S S S S Nd S S Nd Mg Ge Mg Mg Ge Mg Mg Ge Mg Mg Ge Mg Mg Ge Mg Mg Ge Mg Mg Ge Mg Mg Ge Mg Mg Ge Mg Mg Ge Mg Mg Ge Mg Mg Ge Mg Mg Ge Mg Mg Ge Mg Mg Ge Mg Mg Ge Mg Mg Ge Mg Mg Ge Mg Mg Ge Mg Mg Ge Mg Mg Ge Mg Mg Ge Mg Mg Ge Mg Mg Ge Mg Mg Ge Mg Mg Ge Mg Mg Ge Mg Mg Ge Mg", "substrate_atoms": 84, "positions_from_the_learned_potential_A": [[1.53, 1.3, 7.3], [6.98, 1.41, 7.08], [4.04, 6.25, 7.53], [6.39, 7.82, 8.07], [1.1, 7.73, 8.02], [3.91, 2.89, 7.91], [3.98, 0.87, 8.59], [7.11, 5.07, 9.02], [1.91, 5.02, 9.14], [4.06, 6.96, 9.49], [1.07, 2.34, 9.92], [6.24, 2.41, 9.84], [1.79, 8.65, 10.73], [6.97, 8.69, 10.77], [4.02, 4.12, 11.26], [6.33, 6.01, 11.61], [1.14, 5.95, 11.7], [4.06, 1.09, 11.98], [4.03, 8.0, 12.41], [7.02, 3.18, 12.72], [1.82, 3.1, 12.81], [4.07, 5.04, 13.18], [1.07, 0.49, 13.63], [6.28, 0.46, 13.74], [1.82, 6.83, 14.33], [7.02, 6.81, 14.45], [4.03, 2.26, 14.89], [6.28, 4.2, 15.26], [1.08, 4.12, 15.35], [4.07, 8.29, 15.67], [4.03, 6.19, 16.01], [7.02, 1.37, 16.33], [1.82, 1.29, 16.42], [4.07, 3.23, 16.79], [1.08, 7.67, 17.23], [6.28, 7.65, 17.35], [1.82, 5.02, 17.94], [7.02, 5.0, 18.05], [4.03, 0.45, 18.5], [6.28, 2.39, 18.87], [1.08, 2.31, 18.96], [4.07, 6.48, 19.27], [4.03, 4.38, 19.62], [7.02, 8.55, 19.94], [1.82, 8.47, 20.02], [4.07, 1.42, 20.39], [1.08, 5.86, 20.84], [6.28, 5.84, 20.96], [1.82, 3.21, 21.54], [7.02, 3.19, 21.66], [4.03, 7.63, 22.11], [6.28, 0.58, 22.48], [1.08, 0.5, 22.56], [4.07, 4.67, 22.88], [4.03, 2.57, 23.23], [7.02, 6.74, 23.54], [1.82, 6.66, 23.63], [4.07, 8.61, 24.0], [1.08, 4.05, 24.45], [6.28, 4.03, 24.56], [1.82, 1.4, 25.15], [7.02, 1.38, 25.26], [4.03, 5.82, 25.71], [6.28, 7.76, 26.08], [1.08, 7.68, 26.17], [4.05, 2.87, 26.55], [4.03, 0.77, 26.94], [7.0, 4.9, 27.27], [1.81, 4.83, 27.31], [4.07, 6.73, 27.67], [1.1, 2.23, 28.23], [6.29, 2.2, 28.2], [1.9, 8.55, 28.8], [7.03, 8.46, 28.85], [3.98, 3.91, 29.47], [6.24, 5.82, 29.81], [1.05, 5.87, 30.11], [4.1, 1.03, 30.37], [4.23, 7.93, 30.99], [6.95, 3.14, 31.03], [1.74, 3.07, 31.11], [4.06, 4.79, 31.43], [1.21, 0.27, 31.56], [6.6, 0.45, 31.55], [7.64, 7.59, 56.92], [2.24, 7.59, 56.28], [0.9, 0.85, 55.29], [2.26, 7.6, 53.5], [0.91, 0.85, 52.57], [7.66, 7.6, 51.68], [0.92, 0.85, 49.85], [7.66, 7.6, 48.95], [2.26, 7.6, 48.05], [7.67, 7.6, 46.22], [2.26, 7.6, 45.32], [0.91, 0.85, 44.42], [2.27, 7.6, 42.59], [0.91, 0.85, 41.69], [7.66, 7.6, 40.79], [0.92, 0.85, 38.96], [7.66, 7.59, 38.07], [2.3, 7.59, 37.24], [7.77, 7.38, 35.25], [2.33, 7.58, 34.63], [1.05, 0.82, 33.98], [7.64, 3.1, 56.92], [2.24, 3.09, 56.28], [0.9, 5.34, 55.29], [2.26, 3.1, 53.5], [0.91, 5.35, 52.57], [7.66, 3.1, 51.68], [0.92, 5.35, 49.85], [7.66, 3.1, 48.95], [2.26, 3.1, 48.05], [7.67, 3.1, 46.22], [2.26, 3.1, 45.32], [0.91, 5.35, 44.42], [2.27, 3.1, 42.59], [0.91, 5.35, 41.69], [7.66, 3.1, 40.79], [0.92, 5.35, 38.96], [7.66, 3.13, 38.04], [2.23, 3.07, 37.09], [7.82, 3.43, 35.13], [2.34, 3.08, 34.34], [2.12, 6.94, 32.08], [3.59, 0.85, 56.92], [6.29, 0.85, 56.28], [4.95, 3.1, 55.29], [6.31, 0.85, 53.5], [4.96, 3.1, 52.57], [3.61, 0.85, 51.68], [4.97, 3.1, 49.85], [3.61, 0.85, 48.95], [6.31, 0.85, 48.05], [3.62, 0.85, 46.22], [6.31, 0.85, 45.32], [4.96, 3.1, 44.42], [6.32, 0.85, 42.59], [4.96, 3.1, 41.69], [3.61, 0.85, 40.79], [4.97, 3.1, 38.96], [3.63, 0.86, 38.11], [6.39, 0.87, 37.14], [3.72, 0.98, 35.36], [6.34, 0.91, 34.48], [5.2, 3.3, 33.2], [3.59, 5.34, 56.92], [6.29, 5.34, 56.28], [4.95, 7.59, 55.29], [6.31, 5.35, 53.5], [4.96, 7.6, 52.57], [3.61, 5.35, 51.68], [4.97, 7.6, 49.85], [3.61, 5.35, 48.95], [6.31, 5.35, 48.05], [3.62, 5.35, 46.22], [6.31, 5.35, 45.32], [4.96, 7.6, 44.42], [6.32, 5.35, 42.59], [4.96, 7.6, 41.69], [3.61, 5.35, 40.79], [4.97, 7.6, 38.96], [3.59, 5.32, 38.11], [6.23, 5.36, 37.11], [3.54, 5.26, 35.31], [6.19, 5.44, 34.4], [4.85, 7.62, 33.85]], "relaxed_positions_A": [[1.53, 1.3, 7.3], [6.98, 1.41, 7.08], [4.04, 6.25, 7.53], [6.39, 7.82, 8.07], [1.1, 7.73, 8.02], [3.91, 2.89, 7.91], [3.98, 0.87, 8.59], [7.11, 5.07, 9.02], [1.91, 5.02, 9.14], [4.06, 6.96, 9.49], [1.07, 2.34, 9.92], [6.24, 2.41, 9.84], [1.79, 8.65, 10.73], [6.97, 8.69, 10.77], [4.02, 4.12, 11.26], [6.33, 6.01, 11.61], [1.14, 5.95, 11.7], [4.06, 1.09, 11.98], [4.03, 8.0, 12.41], [7.02, 3.18, 12.72], [1.82, 3.1, 12.81], [4.07, 5.04, 13.18], [1.07, 0.49, 13.63], [6.28, 0.46, 13.74], [1.82, 6.83, 14.33], [7.02, 6.81, 14.45], [4.03, 2.26, 14.89], [6.28, 4.2, 15.26], [1.08, 4.12, 15.35], [4.07, 8.29, 15.67], [4.03, 6.19, 16.01], [7.02, 1.37, 16.33], [1.82, 1.29, 16.42], [4.07, 3.23, 16.79], [1.08, 7.67, 17.23], [6.28, 7.65, 17.35], [1.82, 5.02, 17.94], [7.02, 5.0, 18.05], [4.03, 0.45, 18.5], [6.28, 2.39, 18.87], [1.08, 2.31, 18.96], [4.07, 6.48, 19.27], [4.03, 4.38, 19.62], [7.02, 8.55, 19.94], [1.82, 8.47, 20.02], [4.07, 1.42, 20.39], [1.08, 5.86, 20.84], [6.28, 5.84, 20.96], [1.82, 3.21, 21.54], [7.02, 3.19, 21.66], [4.03, 7.63, 22.11], [6.28, 0.58, 22.48], [1.08, 0.5, 22.56], [4.07, 4.67, 22.88], [4.03, 2.57, 23.23], [7.02, 6.74, 23.54], [1.82, 6.66, 23.63], [4.07, 8.61, 24.0], [1.08, 4.05, 24.45], [6.28, 4.03, 24.56], [1.82, 1.4, 25.15], [7.02, 1.38, 25.26], [4.03, 5.82, 25.71], [6.28, 7.76, 26.08], [1.08, 7.68, 26.17], [4.07, 2.89, 26.48], [4.05, 0.78, 26.85], [7.02, 4.93, 27.18], [1.81, 4.85, 27.28], [4.08, 6.77, 27.64], [1.11, 2.22, 28.03], [6.33, 2.22, 28.11], [1.9, 8.61, 28.73], [7.06, 8.49, 28.76], [4.0, 3.92, 29.32], [6.26, 5.84, 29.71], [1.08, 5.89, 29.94], [4.1, 1.12, 30.19], [4.25, 8.0, 30.82], [7.06, 3.19, 30.74], [1.8, 3.08, 31.0], [4.14, 4.8, 31.33], [1.17, 0.32, 31.39], [6.59, 0.59, 31.41], [7.59, 7.6, 56.76], [2.19, 7.6, 56.12], [0.84, 0.85, 55.13], [2.21, 7.6, 53.34], [0.86, 0.86, 52.41], [7.61, 7.6, 51.53], [0.86, 0.86, 49.7], [7.61, 7.6, 48.8], [2.21, 7.6, 47.9], [7.61, 7.6, 46.07], [2.21, 7.6, 45.17], [0.86, 0.86, 44.27], [2.21, 7.6, 42.44], [0.86, 0.86, 41.54], [7.61, 7.6, 40.64], [0.86, 0.86, 38.81], [7.61, 7.59, 37.89], [2.26, 7.59, 37.1], [7.76, 7.34, 35.1], [2.3, 7.61, 34.47], [1.0, 0.82, 33.83], [7.58, 3.1, 56.76], [2.19, 3.1, 56.12], [0.84, 5.35, 55.13], [2.21, 3.1, 53.34], [0.86, 5.35, 52.41], [7.61, 3.1, 51.53], [0.86, 5.35, 49.7], [7.61, 3.11, 48.8], [2.21, 3.1, 47.9], [7.61, 3.11, 46.07], [2.21, 3.11, 45.17], [0.86, 5.35, 44.27], [2.21, 3.11, 42.44], [0.86, 5.35, 41.54], [7.61, 3.1, 40.64], [0.86, 5.35, 38.81], [7.61, 3.14, 37.84], [2.19, 3.09, 36.95], [7.74, 3.41, 34.96], [2.27, 3.11, 34.13], [2.1, 6.96, 31.96], [3.53, 0.85, 56.76], [6.23, 0.85, 56.12], [4.89, 3.1, 55.13], [6.26, 0.86, 53.34], [4.91, 3.11, 52.41], [3.56, 0.86, 51.53], [4.91, 3.11, 49.7], [3.56, 0.86, 48.8], [6.26, 0.86, 47.9], [3.56, 0.86, 46.07], [6.26, 0.86, 45.17], [4.91, 3.1, 44.27], [6.26, 0.86, 42.44], [4.91, 3.11, 41.54], [3.56, 0.86, 40.64], [4.91, 3.11, 38.81], [3.58, 0.87, 37.93], [6.33, 0.87, 36.97], [3.65, 0.96, 35.21], [6.29, 0.91, 34.27], [4.96, 3.23, 33.27], [3.54, 5.35, 56.76], [6.24, 5.35, 56.12], [4.89, 7.6, 55.13], [6.26, 5.35, 53.34], [4.91, 7.6, 52.41], [3.56, 5.35, 51.53], [4.91, 7.6, 49.7], [3.56, 5.35, 48.8], [6.26, 5.35, 47.9], [3.56, 5.35, 46.07], [6.26, 5.35, 45.17], [4.91, 7.6, 44.27], [6.26, 5.35, 42.44], [4.91, 7.6, 41.54], [3.56, 5.35, 40.64], [4.91, 7.6, 38.81], [3.55, 5.32, 37.94], [6.18, 5.37, 36.97], [3.46, 5.31, 35.17], [6.13, 5.42, 34.2], [4.85, 7.63, 33.67]], "largest_force_eV_per_A": 0.025}, "notes_on_the_results": {"warnings": ["In r²SCAN's narrower gaps the two crystals' bands overlap, so charge that passes between them may make the offsets too small.", "The joined cell has rearranged, moving an atom of Mg in Mg₂Ge by 2.5 Å, and another search could end elsewhere."]}, "run_times": ["structure search with the learned potential PET-MAD and D3 (168 atoms): 261 s on 16 vCPUs (AMD EPYC).", "r²SCAN+rVV10 potentials and edges of a bulk crystal in our DFT code, 2 runs (3 to 12 atoms): 4 to 9 s each on 16 vCPUs (AMD EPYC).", "HSE06 band edges of a bulk crystal in our DFT code (12 atoms): 29 s on 16 vCPUs (AMD EPYC).", "HSE06 band edges of a bulk crystal in our DFT code (3 atoms): 9 s on 16 vCPUs (AMD EPYC).", "r²SCAN+rVV10 relaxation of a slab in our DFT code, 3 runs (84 to 168 atoms): 101 to 685 s each on 16 vCPUs (Intel Xeon).", "r²SCAN+rVV10 single point of a slab in our DFT code, 3 runs (84 to 168 atoms): 117 to 445 s each on 16 vCPUs (AMD EPYC, Intel Xeon)."]}